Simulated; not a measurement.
{"formula": "Zr9Mo4Ru", "space_group": "P6_3/mmc", "property": "Bader charges", "method": {"name": "r²SCAN, with Bader's analysis of the density", "program": "our DFT code", "known_error": "In our tests on over 100 crystals, our DFT code's and VASP's mean charges of an element differed by 0.01 e in the median, and by about 0.3 e at most, in perchlorates, where our DFT code's match a calculation with all the electrons."}, "notes": ["Sites are numbered by element in the order of the structure's list, and are given only where an element's atoms differ by 0.05 e or more.", "A Bader charge is not an oxidation state: in a salt it's usually smaller, and in an alloy it also counts how the atoms share the space.", "Our own script averages the atoms' charges, and gives any maximum of the density on a bond between two like atoms of a non-metal or metalloid to those atoms.", "Electrons between the atoms, as in an electride, count as an atom's unless the density has a maximum there."], "structure": {"cell": {"a": 8.837, "c": 8.463}, "sites": [["Zr", "6h", 0.5431, 0.0862, 0.25], ["Zr", "12k", 0.1992, 0.3984, 0.0548], ["Mo", "2a", 0, 0, 0], ["Mo", "6h", 0.8908, 0.7816, 0.25], ["Ru", "2c", "1/3", "2/3", 0.25]], "relaxed_in": "r²SCAN", "starting_structure": "a guess, made by putting other elements into another crystal's structure, and relaxing or resizing it with learned potentials"}, "values": {"mean_charges_e": {"Zr": 0.84, "Mo": -1.27, "Ru": -2.44}, "charges_of_unlike_sites_e": {"Zr1": 0.6, "Zr2": 0.96, "Mo1": -0.67, "Mo2": -1.47}, "mean_basin_volumes_Å3": {"Zr": 18.6, "Mo": 22.9, "Ru": 26.8}}, "ground_state": {"method": "r²SCAN", "program": "our DFT code", "energy_above_hull_meV_per_atom": 33, "magnetic_order": "none"}, "run_times": {"this_property": ["Our DFT code, r²SCAN single point with Bader charges (28 atoms, 6×6×6 k-mesh): 62 s on 16 vCPUs (Intel Xeon)."]}}